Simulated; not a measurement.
{"material": "Pna2₁ LiB₃O₅(100) on R-3c RhF₃(01-12)", "family": "junctions of semiconductors and insulators", "design": {"substrate": "RhF3", "film": "LiB3O5", "fit": 1}, "method": "One abrupt interface between two stoichiometric slabs in vacuum, at 0 K, with the film strained to the substrate. Indices are on the axes of each space group's standard setting. Each crystal was relaxed beforehand in r²SCAN+rVV10 in VASP. The learned potential PET-MAD ranked its faces and endings, and with D3 chose the arrangement, and but for magnetic metals and some other magnets set the film's thinning and inner displacements and each slab's far face, which DFT holds as they are. r²SCAN+rVV10 in our DFT code (PAW, 480 eV, dipole correction) relaxed up to 6 Å on each side of the interface, and the same atoms of each slab alone, for up to three pairs of endings. The values are those of the pair with the highest work of separation less the cost of its two cuts, which is the potential's less what the bare slabs gain in DFT. Band edges are those of the unstrained bulk crystals in HSE06, plus any spin–orbit shift from r²SCAN in VASP, lined up by the atoms' potentials in each slab's middle, and followed to the interface along any field there.", "check_against_measurements": {"summary": "The valence offsets were compared with published measurements on 103 pairs, whatever face was measured, and the conduction offsets on 40, many of them derived from measured gaps. They were 0.91 and 0.93 eV off (root mean square). Half of the valence offsets were within 0.38 eV, but 19 missed by over 1 eV, and the worst by 3.9 eV. Sorted afterwards, those with a face that is said to be made neutral by a partly filled plane, or with a warning of a field, did no better than predicting no change, and those with a gap of over 6 eV were about 1.2 eV off. The work and the dipole are unchecked. About a fifth of the library was added after this comparison: most of its magnets, ordered alloys and semimetals, every crystal of over 24 atoms, and those with Pr, Nd or a noble gas.", "properties": {"valence offset": {"bar": "missed, with a mean error in a change of 0.92 eV, against a bar of 0.35 and 1.76 for predicting no change", "least_change_taken_as_resolved": "0.95 eV"}, "conduction offset": {"bar": "missed, with a mean error in a change of 0.70 eV, against a bar of 0.35 and 1.42 for predicting no change", "least_change_taken_as_resolved": "0.95 eV"}}}, "known_limit": "Our DFT code often warns that a k-mesh, which is shifted off Γ, lacks the crystal's symmetry. For 107 bulk crystals with that warning, the HSE06 gaps were within 0.1 eV of VASP's. Its effect on the slabs is untested.", "warnings": ["Only those faces of LiB₃O₅ that have small cells were tried, so it may have one of lower energy.", "Nothing tests how far the two crystals would react in time, or whether this interface could be grown. Other faces, endings or oxygen contents can give very different values."], "caution": "Some of these results are doubtful; see the notes after them.", "substrate": {"formula": "RhF3", "space_group": "R-3c", "lattice_lengths_A": [4.837, 4.837, 13.542], "face": "(01-12)", "cells_in_the_ending": 1, "outer_planes_before_relaxing": "F, F₂ at 1.2 Å, Rh₂ at 1.8 Å, F₂ at 2.4 Å (the cut goes through a plane of F₂, and leaves it partly filled, with F)", "on_the_relaxed_bare_face": "each element's outermost atom lies at a depth of 0.0 Å for F and 1.7 Å for Rh", "hse06_gap_eV": 3.2, "r2scan_rvv10_gap_without_spin_orbit_coupling_eV": 1.43, "spin_orbit_coupling_included": true, "bare_ionisation_energy_eV": 9.55, "bare_electron_affinity_eV": 6.35}, "film": {"formula": "LiB3O5", "space_group": "Pna2_1", "lattice_lengths_A": [8.302, 7.328, 5.168], "face": "(100)", "cells_in_the_ending": 1, "outer_planes_before_relaxing": "LiO, B at 1.1 Å, O₂ at 1.6 Å, BO at 2.3 Å (the cut goes through a plane of LiO₂, and leaves it partly filled, with LiO)", "on_the_relaxed_bare_face": "each element's outermost atom lies at a depth of 0.0 Å for O, 0.3 Å for Li and 0.9 Å for B", "note": "The lattice lengths are the unstrained crystal's, and the bare levels the strained film's.", "hse06_gap_eV": 8.42, "r2scan_rvv10_gap_without_spin_orbit_coupling_eV": 7.15, "spin_orbit_coupling_included": false, "bare_ionisation_energy_eV": 9.28, "bare_electron_affinity_eV": 0.86}, "fit": "2 cells of LiB₃O₅(100) on 3 of RhF₃(01-12), with [001] along [01-1-1], in 77.0 Å² and 348 atoms; the film is strained by +2.7% and −1.0% in the plane and −1.3% along its normal", "values": {"valence_offset_eV": -1.9, "conduction_offset_eV": 3.32, "work_of_separation_J_per_m2": 1.26, "shortest_distance_across_A": 1.84, "interface_dipole_eV": -2.17, "alignment": "straddling (type I), with the lower conduction edge in RhF₃ and the higher valence edge in RhF₃"}, "standard_errors": {}, "definitions": {"valence_offset_eV": "The film's valence edge less the substrate's.", "conduction_offset_eV": "The film's conduction edge less the substrate's.", "work_of_separation_J_per_m2": "The energy to part the interface into two relaxed slabs, with the film still strained.", "shortest_distance_across_A": "The shortest distance between an atom of the substrate and one of the film.", "interface_dipole_eV": "How far joining raises the film's levels against the substrate's, from where a common vacuum level puts them."}, "search": ["the learned potential PET-MAD, with D3's dispersion, relaxed 64 placings of 2 pairs of endings, and has a work of separation of 1.29 J/m² for this one", "RhF₃ ends, before relaxing and in one cell of its face, in F, F₂ at 1.2 Å, Rh₂ at 1.8 Å, F₂ at 2.4 Å (the cut goes through a plane of F₂, and leaves it partly filled, with F)", "LiB₃O₅ ends, before relaxing and in one cell of its face, in LiO, B at 1.1 Å, O₂ at 1.6 Å, BO at 2.3 Å (the cut goes through a plane of LiO₂, and leaves it partly filled, with LiO)"], "other_endings": ["in the same DFT with LiB₃O₅ ending in O, B at 0.4 Å, BO at 0.7 Å, LiO₂ at 1.2 Å (the cut goes through a plane of O₂, and leaves it partly filled, with O), which ranks 0.09 J/m² behind: valence offset −0.42 eV, conduction offset +4.80 eV, dipole −1.07 eV and work of separation 1.11 J/m², with a bare ionisation energy of 8.90 eV for LiB₃O₅ and B–F nearest across (its joined cell's furthest atom, of O, moved 1.67 Å; less sure, for states deep in a bare slab's gap and a rearranged joined cell)"], "bonding": "shortest distance across 1.84 Å (Li–F, the film's atom first); contacts within 1.17 times their covalent radii and 0.7 Å of both atoms' shortest: Li–F 5.2 per nm² at 1.84–2.08 Å, O–Rh 2.6 per nm² at 1.93–1.99 Å", "structure": {"cell_A": [[0.0, 5.308, 0.0], [-14.511, 0.0, 0.0], [0.0, 0.0, 61.44]], "symbols": "F F F Rh Rh F F F F F F Rh Rh F F F F F F Rh Rh F F F F F F Rh Rh F F F F F F Rh Rh F F F F F F Rh Rh F F F F F F Rh Rh F F F F F F Rh Rh F F F F F F Rh Rh F F F F F F Rh Rh F F F F F F Rh Rh F F F F F F Rh Rh F F F F F F Rh Rh F F F F F F Rh Rh F F F F F F Rh Rh F F F F F F Rh Rh F F F F F F Rh Rh F F F F F F Rh Rh F F F F F F Rh Rh F F F F F F Rh Rh F F F F F F Rh Rh F F F O Li B O O O B B O O B B O O O Li O B B O Li O O O B B O O B B O O O Li O B B O Li O O O B B O O B B O O O Li O B B O Li O O O B B O O B B O O O Li O B B O Li O O O B B O O B B O O O B Li O O Li B O O O B B O O B B O O O Li O B B O Li O O O B B O O B B O O O Li O B B O Li O O O B B O O B B O O O Li O B B O Li O O O B B O O B B O O O Li O B B O Li O O O B B O O B B O O O B Li O", "substrate_atoms": 168, "positions_from_the_learned_potential_A": [[-5.71, 2.93, 6.71], [-8.19, 3.68, 7.75], [-8.96, 1.02, 7.74], [-9.77, 2.7, 8.4], [-7.36, 0.04, 8.4], [-6.53, 1.74, 9.02], [-5.72, 4.41, 9.01], [-8.11, 5.14, 10.21], [-8.87, 2.49, 10.21], [-5.63, 0.55, 11.37], [-6.46, 3.2, 11.38], [-7.25, 4.91, 11.98], [-9.67, 2.25, 11.99], [-8.88, 3.96, 12.6], [-8.05, 1.3, 12.6], [-5.67, 2.03, 13.77], [-6.42, 4.68, 13.77], [-8.05, 2.75, 14.93], [-8.88, 0.09, 14.93], [-9.67, 1.8, 15.55], [-7.26, 4.45, 15.55], [-6.46, 0.85, 16.17], [-5.63, 3.51, 16.17], [-8.09, 4.23, 17.33], [-8.84, 1.58, 17.33], [-5.63, 4.95, 18.5], [-6.46, 2.3, 18.5], [-7.26, 4.0, 19.11], [-9.67, 1.35, 19.11], [-8.88, 3.06, 19.73], [-8.05, 0.4, 19.73], [-5.67, 1.13, 20.89], [-6.42, 3.78, 20.89], [-8.05, 1.85, 22.06], [-8.88, 4.5, 22.06], [-9.67, 0.9, 22.67], [-7.26, 3.55, 22.67], [-6.46, 5.26, 23.29], [-5.63, 2.61, 23.29], [-8.09, 3.33, 24.46], [-8.84, 0.68, 24.46], [-5.63, 4.05, 25.62], [-6.46, 1.4, 25.62], [-7.26, 3.1, 26.24], [-9.67, 0.44, 26.26], [-8.86, 2.14, 26.88], [-8.06, 4.79, 26.88], [-5.67, 0.2, 27.97], [-6.46, 2.84, 28.01], [-8.02, 0.93, 29.39], [-8.84, 3.57, 29.37], [-9.65, 5.28, 29.94], [-7.17, 2.66, 29.9], [-6.36, 4.4, 30.38], [-5.5, 1.68, 30.46], [-9.1, 5.0, 31.75], [-0.87, 2.93, 6.71], [-3.35, 3.68, 7.75], [-4.12, 1.02, 7.74], [-4.93, 2.7, 8.4], [-2.52, 0.04, 8.4], [-1.7, 1.74, 9.02], [-0.88, 4.41, 9.01], [-3.28, 5.14, 10.21], [-4.04, 2.49, 10.21], [-0.79, 0.55, 11.37], [-1.62, 3.2, 11.38], [-2.42, 4.91, 11.98], [-4.83, 2.25, 11.99], [-4.05, 3.96, 12.6], [-3.21, 1.3, 12.6], [-0.84, 2.03, 13.77], [-1.58, 4.68, 13.77], [-3.21, 2.75, 14.93], [-4.05, 0.09, 14.93], [-4.84, 1.8, 15.55], [-2.42, 4.45, 15.55], [-1.63, 0.85, 16.17], [-0.79, 3.51, 16.17], [-3.25, 4.23, 17.33], [-4.0, 1.58, 17.33], [-0.79, 4.95, 18.5], [-1.63, 2.3, 18.5], [-2.42, 4.0, 19.11], [-4.84, 1.35, 19.11], [-4.05, 3.06, 19.73], [-3.21, 0.4, 19.73], [-0.84, 1.13, 20.89], [-1.58, 3.78, 20.89], [-3.21, 1.85, 22.06], [-4.05, 4.5, 22.06], [-4.84, 0.9, 22.67], [-2.42, 3.55, 22.67], [-1.63, 5.26, 23.29], [-0.79, 2.61, 23.29], [-3.25, 3.33, 24.46], [-4.0, 0.68, 24.46], [-0.79, 4.05, 25.62], [-1.63, 1.4, 25.62], [-2.42, 3.1, 26.23], [-4.84, 0.45, 26.21], [-4.05, 2.15, 26.83], [-3.22, 4.81, 26.82], [-0.84, 0.23, 28.0], [-1.58, 2.88, 28.0], [-3.13, 0.9, 29.07], [-4.03, 3.57, 29.1], [-4.74, 5.29, 29.7], [-2.41, 2.62, 29.76], [-1.64, 4.29, 30.46], [-0.89, 1.62, 30.5], [-4.03, 5.15, 31.51], [-10.55, 2.93, 6.71], [-13.03, 3.68, 7.75], [-13.79, 1.02, 7.74], [-0.1, 2.7, 8.4], [-12.2, 0.04, 8.4], [-11.37, 1.74, 9.02], [-10.56, 4.41, 9.01], [-12.95, 5.14, 10.21], [-13.71, 2.49, 10.21], [-10.47, 0.55, 11.37], [-11.29, 3.2, 11.38], [-12.09, 4.91, 11.98], [-14.51, 2.25, 11.99], [-13.72, 3.96, 12.6], [-12.88, 1.3, 12.6], [-10.51, 2.03, 13.77], [-11.26, 4.68, 13.77], [-12.88, 2.75, 14.93], [-13.72, 0.09, 14.93], [-14.51, 1.8, 15.55], [-12.09, 4.45, 15.55], [-11.3, 0.85, 16.17], [-10.47, 3.51, 16.17], [-12.93, 4.23, 17.33], [-13.68, 1.58, 17.33], [-10.47, 4.95, 18.5], [-11.3, 2.3, 18.5], [-12.09, 4.0, 19.11], [-14.51, 1.35, 19.11], [-13.72, 3.06, 19.73], [-12.88, 0.4, 19.73], [-10.51, 1.13, 20.89], [-11.26, 3.78, 20.89], [-12.88, 1.85, 22.06], [-13.72, 4.5, 22.06], [0.0, 0.9, 22.67], [-12.09, 3.55, 22.67], [-11.3, 5.26, 23.29], [-10.47, 2.61, 23.29], [-12.93, 3.33, 24.46], [-13.68, 0.68, 24.46], [-10.47, 4.05, 25.62], [-11.3, 1.4, 25.62], [-12.09, 3.1, 26.26], [-0.0, 0.45, 26.23], [-13.71, 2.14, 26.87], [-12.9, 4.8, 26.87], [-10.43, 0.23, 28.07], [-11.32, 2.9, 28.08], [-12.91, 0.91, 29.28], [-13.75, 3.56, 29.25], [-0.05, 5.27, 29.83], [-12.16, 2.61, 29.93], [-11.33, 4.34, 30.56], [-10.57, 1.61, 30.61], [-13.91, 4.94, 31.59], [-2.81, 4.84, 54.73], [-1.96, 3.34, 54.46], [-3.24, 0.36, 53.86], [-2.72, 1.69, 53.69], [-4.24, 0.06, 52.87], [-1.79, 3.25, 52.28], [-2.72, 2.31, 52.47], [-11.67, 0.8, 51.76], [-3.69, 1.97, 51.52], [-0.15, 4.74, 51.43], [-1.25, 3.84, 51.07], [-13.5, 4.68, 50.81], [-12.56, 0.42, 50.78], [-2.33, 4.62, 50.4], [-0.82, 2.79, 50.13], [-3.88, 3.4, 50.08], [-13.1, 3.6, 50.02], [-14.12, 2.75, 49.55], [-1.99, 0.13, 49.36], [-2.97, 1.05, 48.96], [-12.18, 0.84, 48.74], [-0.81, 0.11, 48.73], [-13.8, 1.93, 48.5], [-3.47, 3.16, 48.17], [-2.58, 2.12, 48.17], [-0.36, 1.16, 47.81], [-1.45, 2.09, 47.43], [-12.33, 4.74, 47.36], [-3.98, 3.81, 46.97], [-13.47, 4.78, 46.61], [-14.36, 0.51, 46.61], [-2.9, 4.59, 46.32], [-11.67, 2.77, 46.04], [-1.28, 3.5, 46.01], [-13.83, 3.72, 45.8], [-12.86, 2.8, 45.39], [-3.2, 0.12, 45.28], [-2.22, 1.02, 44.85], [-0.28, 0.87, 44.66], [-4.4, 0.15, 44.68], [-13.17, 1.97, 44.35], [-1.72, 3.14, 44.06], [-2.61, 2.1, 44.05], [-12.09, 1.17, 43.72], [-3.75, 2.09, 43.33], [-0.12, 4.75, 43.26], [-1.21, 3.82, 42.87], [-13.49, 4.75, 42.54], [-12.61, 0.48, 42.53], [-2.28, 4.63, 42.24], [-0.77, 2.8, 41.92], [-3.9, 3.53, 41.93], [-13.1, 3.68, 41.74], [-14.08, 2.78, 41.31], [-1.97, 0.14, 41.2], [-2.95, 1.06, 40.8], [-12.16, 0.85, 40.57], [-0.78, 0.12, 40.55], [-13.78, 1.94, 40.27], [-3.47, 3.16, 39.98], [-2.58, 2.12, 39.98], [-0.36, 1.16, 39.62], [-1.45, 2.09, 39.24], [-12.33, 4.74, 39.17], [-3.98, 3.81, 38.78], [-13.47, 4.78, 38.42], [-14.36, 0.51, 38.41], [-2.92, 4.59, 38.05], [-11.7, 2.78, 37.86], [-1.28, 3.53, 37.95], [-13.86, 3.72, 37.61], [-12.89, 2.78, 37.23], [-3.24, 0.07, 36.96], [-2.19, 0.84, 36.4], [-0.2, 0.63, 36.36], [-4.47, 0.12, 36.41], [-13.21, 1.94, 36.21], [-1.53, 2.79, 35.27], [-2.54, 1.86, 35.5], [-12.09, 1.19, 35.55], [-3.78, 1.99, 35.02], [-14.38, 4.4, 34.84], [-0.49, 3.2, 34.47], [-13.18, 4.71, 34.19], [-12.57, 0.59, 34.35], [-0.08, 2.51, 33.38], [-12.61, 3.83, 33.31], [-13.38, 2.83, 32.73], [-12.16, 0.27, 32.0], [-12.91, 2.11, 31.69], [-10.07, 4.84, 54.73], [-9.22, 3.34, 54.46], [-10.49, 0.36, 53.86], [-9.97, 1.69, 53.69], [-11.49, 0.06, 52.87], [-9.05, 3.25, 52.28], [-9.98, 2.31, 52.47], [-4.41, 0.8, 51.76], [-10.94, 1.97, 51.52], [-7.41, 4.74, 51.43], [-8.5, 3.84, 51.07], [-6.24, 4.68, 50.81], [-5.31, 0.42, 50.78], [-9.58, 4.62, 50.4], [-8.08, 2.79, 50.13], [-11.13, 3.4, 50.08], [-5.85, 3.6, 50.02], [-6.86, 2.75, 49.55], [-9.25, 0.13, 49.36], [-10.23, 1.05, 48.96], [-4.93, 0.84, 48.74], [-8.06, 0.11, 48.73], [-6.54, 1.93, 48.5], [-10.73, 3.16, 48.17], [-9.84, 2.12, 48.17], [-7.61, 1.16, 47.81], [-8.7, 2.09, 47.43], [-5.08, 4.74, 47.36], [-11.24, 3.81, 46.97], [-6.21, 4.78, 46.61], [-7.1, 0.51, 46.61], [-10.16, 4.59, 46.32], [-4.41, 2.77, 46.04], [-8.53, 3.5, 46.01], [-6.58, 3.72, 45.8], [-5.6, 2.8, 45.39], [-10.45, 0.12, 45.28], [-9.48, 1.02, 44.85], [-7.53, 0.87, 44.66], [-11.66, 0.15, 44.68], [-5.91, 1.97, 44.35], [-8.98, 3.14, 44.06], [-9.87, 2.1, 44.05], [-4.84, 1.17, 43.72], [-11.01, 2.09, 43.33], [-7.38, 4.75, 43.26], [-8.46, 3.82, 42.87], [-6.24, 4.75, 42.54], [-5.35, 0.48, 42.53], [-9.54, 4.63, 42.24], [-8.03, 2.8, 41.92], [-11.16, 3.53, 41.93], [-5.85, 3.68, 41.74], [-6.83, 2.78, 41.31], [-9.23, 0.14, 41.2], [-10.2, 1.06, 40.8], [-4.9, 0.85, 40.57], [-8.04, 0.12, 40.55], [-6.53, 1.94, 40.27], [-10.73, 3.16, 39.98], [-9.84, 2.12, 39.98], [-7.61, 1.16, 39.62], [-8.7, 2.09, 39.24], [-5.08, 4.74, 39.17], [-11.24, 3.81, 38.78], [-6.21, 4.78, 38.42], [-7.1, 0.51, 38.41], [-10.17, 4.61, 38.16], [-4.42, 2.77, 37.86], [-8.52, 3.59, 37.98], [-6.59, 3.7, 37.64], [-5.6, 2.8, 37.21], [-10.48, 0.11, 37.11], [-9.48, 0.98, 36.67], [-7.53, 0.87, 36.57], [-11.68, 0.13, 36.51], [-5.93, 2.0, 36.16], [-9.0, 3.17, 36.08], [-9.9, 2.09, 35.95], [-4.9, 1.17, 35.47], [-11.02, 2.13, 35.26], [-7.46, 4.73, 35.19], [-8.27, 3.62, 35.02], [-6.53, 4.97, 34.18], [-5.56, 0.58, 34.28], [-8.34, 2.93, 33.87], [-6.64, 4.31, 32.98], [-7.56, 3.27, 32.76], [-5.49, 0.61, 32.26], [-7.62, 2.42, 31.75]], "relaxed_positions_A": [[-5.71, 2.93, 6.71], [-8.19, 3.68, 7.75], [-8.96, 1.02, 7.74], [-9.77, 2.7, 8.4], [-7.36, 0.04, 8.4], [-6.53, 1.74, 9.02], [-5.72, 4.41, 9.01], [-8.11, 5.14, 10.21], [-8.87, 2.49, 10.21], [-5.63, 0.55, 11.37], [-6.46, 3.2, 11.38], [-7.25, 4.91, 11.98], [-9.67, 2.25, 11.99], [-8.88, 3.96, 12.6], [-8.05, 1.3, 12.6], [-5.67, 2.03, 13.77], [-6.42, 4.68, 13.77], [-8.05, 2.75, 14.93], [-8.88, 0.09, 14.93], [-9.67, 1.8, 15.55], [-7.26, 4.45, 15.55], [-6.46, 0.85, 16.17], [-5.63, 3.51, 16.17], [-8.09, 4.23, 17.33], [-8.84, 1.58, 17.33], [-5.63, 4.95, 18.5], [-6.46, 2.3, 18.5], [-7.26, 4.0, 19.11], [-9.67, 1.35, 19.11], [-8.88, 3.06, 19.73], [-8.05, 0.4, 19.73], [-5.67, 1.13, 20.89], [-6.42, 3.78, 20.89], [-8.05, 1.85, 22.06], [-8.88, 4.5, 22.06], [-9.67, 0.9, 22.67], [-7.26, 3.55, 22.67], [-6.46, 5.26, 23.29], [-5.63, 2.61, 23.29], [-8.09, 3.33, 24.46], [-8.84, 0.68, 24.46], [-5.63, 4.05, 25.62], [-6.46, 1.4, 25.62], [-7.26, 3.1, 26.24], [-9.67, 0.45, 26.26], [-8.87, 2.15, 26.88], [-8.06, 4.8, 26.87], [-5.68, 0.21, 27.96], [-6.44, 2.85, 28.0], [-8.02, 0.94, 29.37], [-8.82, 3.58, 29.32], [-9.65, 5.27, 29.93], [-7.17, 2.66, 29.88], [-6.35, 4.4, 30.36], [-5.48, 1.69, 30.44], [-9.03, 4.97, 31.72], [-0.87, 2.93, 6.71], [-3.35, 3.68, 7.75], [-4.12, 1.02, 7.74], [-4.93, 2.7, 8.4], [-2.52, 0.04, 8.4], [-1.7, 1.74, 9.02], [-0.88, 4.41, 9.01], [-3.28, 5.14, 10.21], [-4.04, 2.49, 10.21], [-0.79, 0.55, 11.37], [-1.62, 3.2, 11.38], [-2.42, 4.91, 11.98], [-4.83, 2.25, 11.99], [-4.05, 3.96, 12.6], [-3.21, 1.3, 12.6], [-0.84, 2.03, 13.77], [-1.58, 4.68, 13.77], [-3.21, 2.75, 14.93], [-4.05, 0.09, 14.93], [-4.84, 1.8, 15.55], [-2.42, 4.45, 15.55], [-1.63, 0.85, 16.17], [-0.79, 3.51, 16.17], [-3.25, 4.23, 17.33], [-4.0, 1.58, 17.33], [-0.79, 4.95, 18.5], [-1.63, 2.3, 18.5], [-2.42, 4.0, 19.11], [-4.84, 1.35, 19.11], [-4.05, 3.06, 19.73], [-3.21, 0.4, 19.73], [-0.84, 1.13, 20.89], [-1.58, 3.78, 20.89], [-3.21, 1.85, 22.06], [-4.05, 4.5, 22.06], [-4.84, 0.9, 22.67], [-2.42, 3.55, 22.67], [-1.63, 5.26, 23.29], [-0.79, 2.61, 23.29], [-3.25, 3.33, 24.46], [-4.0, 0.68, 24.46], [-0.79, 4.05, 25.62], [-1.63, 1.4, 25.62], [-2.42, 3.1, 26.22], [-4.85, 0.45, 26.21], [-4.05, 2.16, 26.81], [-3.21, 4.81, 26.81], [-0.84, 0.23, 27.99], [-1.57, 2.89, 27.99], [-3.15, 0.92, 29.03], [-4.03, 3.58, 29.05], [-4.74, 5.3, 29.68], [-2.43, 2.62, 29.71], [-1.7, 4.31, 30.41], [-0.91, 1.63, 30.45], [-4.02, 5.16, 31.49], [-10.55, 2.93, 6.71], [-13.03, 3.68, 7.75], [-13.79, 1.02, 7.74], [-0.1, 2.7, 8.4], [-12.2, 0.04, 8.4], [-11.37, 1.74, 9.02], [-10.56, 4.41, 9.01], [-12.95, 5.14, 10.21], [-13.71, 2.49, 10.21], [-10.47, 0.55, 11.37], [-11.29, 3.2, 11.38], [-12.09, 4.91, 11.98], [-14.51, 2.25, 11.99], [-13.72, 3.96, 12.6], [-12.88, 1.3, 12.6], [-10.51, 2.03, 13.77], [-11.26, 4.68, 13.77], [-12.88, 2.75, 14.93], [-13.72, 0.09, 14.93], [-14.51, 1.8, 15.55], [-12.09, 4.45, 15.55], [-11.3, 0.85, 16.17], [-10.47, 3.51, 16.17], [-12.93, 4.23, 17.33], [-13.68, 1.58, 17.33], [-10.47, 4.95, 18.5], [-11.3, 2.3, 18.5], [-12.09, 4.0, 19.11], [-14.51, 1.35, 19.11], [-13.72, 3.06, 19.73], [-12.88, 0.4, 19.73], [-10.51, 1.13, 20.89], [-11.26, 3.78, 20.89], [-12.88, 1.85, 22.06], [-13.72, 4.5, 22.06], [0.0, 0.9, 22.67], [-12.09, 3.55, 22.67], [-11.3, 5.26, 23.29], [-10.47, 2.61, 23.29], [-12.93, 3.33, 24.46], [-13.68, 0.68, 24.46], [-10.47, 4.05, 25.62], [-11.3, 1.4, 25.62], [-12.09, 3.1, 26.26], [0.0, 0.45, 26.23], [-13.72, 2.15, 26.86], [-12.9, 4.81, 26.87], [-10.45, 0.24, 28.07], [-11.32, 2.91, 28.09], [-12.93, 0.9, 29.26], [-13.77, 3.56, 29.24], [-0.07, 5.26, 29.8], [-12.16, 2.61, 29.92], [-11.33, 4.32, 30.56], [-10.58, 1.6, 30.6], [-13.95, 4.92, 31.58], [-2.81, 4.84, 54.71], [-1.96, 3.34, 54.44], [-3.24, 0.36, 53.84], [-2.72, 1.69, 53.67], [-4.24, 0.06, 52.85], [-1.79, 3.25, 52.26], [-2.72, 2.31, 52.45], [-11.67, 0.8, 51.74], [-3.69, 1.97, 51.5], [-0.15, 4.74, 51.41], [-1.25, 3.84, 51.05], [-13.5, 4.68, 50.79], [-12.56, 0.42, 50.76], [-2.33, 4.62, 50.38], [-0.82, 2.78, 50.11], [-3.88, 3.4, 50.06], [-13.1, 3.59, 50.01], [-14.12, 2.74, 49.53], [-1.99, 0.13, 49.34], [-2.97, 1.05, 48.94], [-12.19, 0.84, 48.72], [-0.81, 0.11, 48.71], [-13.8, 1.93, 48.48], [-3.48, 3.16, 48.16], [-2.58, 2.12, 48.15], [-0.36, 1.15, 47.79], [-1.45, 2.08, 47.41], [-12.34, 4.74, 47.34], [-3.99, 3.81, 46.96], [-13.47, 4.78, 46.59], [-14.36, 0.5, 46.59], [-2.9, 4.59, 46.3], [-11.67, 2.77, 46.02], [-1.28, 3.5, 46.0], [-13.83, 3.71, 45.78], [-12.86, 2.8, 45.37], [-3.2, 0.12, 45.27], [-2.22, 1.02, 44.83], [-0.28, 0.87, 44.64], [-4.4, 0.14, 44.66], [-13.17, 1.97, 44.33], [-1.72, 3.13, 44.04], [-2.61, 2.09, 44.03], [-12.1, 1.16, 43.7], [-3.75, 2.09, 43.31], [-0.13, 4.75, 43.24], [-1.21, 3.82, 42.85], [-13.49, 4.75, 42.52], [-12.61, 0.48, 42.51], [-2.28, 4.62, 42.22], [-0.78, 2.79, 41.9], [-3.9, 3.53, 41.92], [-13.11, 3.67, 41.72], [-14.08, 2.77, 41.29], [-1.97, 0.14, 41.18], [-2.95, 1.06, 40.78], [-12.16, 0.85, 40.56], [-0.79, 0.11, 40.53], [-13.79, 1.94, 40.25], [-3.48, 3.16, 39.96], [-2.58, 2.12, 39.96], [-0.36, 1.15, 39.6], [-1.45, 2.08, 39.22], [-12.34, 4.74, 39.15], [-3.99, 3.81, 38.76], [-13.47, 4.78, 38.4], [-14.36, 0.5, 38.4], [-2.91, 4.58, 38.03], [-11.7, 2.77, 37.84], [-1.29, 3.48, 37.88], [-13.86, 3.71, 37.59], [-12.89, 2.77, 37.2], [-3.23, 0.06, 36.94], [-2.19, 0.84, 36.39], [-0.2, 0.6, 36.33], [-4.46, 0.11, 36.39], [-13.21, 1.93, 36.18], [-1.53, 2.81, 35.3], [-2.54, 1.87, 35.5], [-12.08, 1.19, 35.53], [-3.77, 1.99, 35.01], [-14.36, 4.41, 34.83], [-0.49, 3.2, 34.49], [-13.17, 4.71, 34.16], [-12.54, 0.58, 34.31], [-0.08, 2.5, 33.41], [-12.62, 3.83, 33.27], [-13.39, 2.81, 32.72], [-12.19, 0.27, 31.95], [-12.98, 2.1, 31.67], [-10.07, 4.84, 54.71], [-9.22, 3.34, 54.44], [-10.5, 0.36, 53.84], [-9.97, 1.69, 53.67], [-11.49, 0.06, 52.85], [-9.05, 3.25, 52.26], [-9.98, 2.31, 52.45], [-4.41, 0.8, 51.74], [-10.95, 1.97, 51.5], [-7.41, 4.74, 51.41], [-8.51, 3.84, 51.05], [-6.24, 4.68, 50.79], [-5.31, 0.42, 50.76], [-9.58, 4.62, 50.38], [-8.08, 2.78, 50.11], [-11.13, 3.4, 50.06], [-5.85, 3.59, 50.01], [-6.87, 2.74, 49.53], [-9.25, 0.13, 49.34], [-10.23, 1.05, 48.94], [-4.93, 0.84, 48.72], [-8.06, 0.11, 48.71], [-6.55, 1.93, 48.48], [-10.73, 3.16, 48.16], [-9.84, 2.12, 48.15], [-7.61, 1.15, 47.79], [-8.71, 2.08, 47.41], [-5.08, 4.74, 47.34], [-11.24, 3.81, 46.96], [-6.21, 4.78, 46.59], [-7.1, 0.5, 46.59], [-10.16, 4.59, 46.3], [-4.41, 2.77, 46.02], [-8.53, 3.5, 46.0], [-6.58, 3.71, 45.78], [-5.6, 2.8, 45.37], [-10.46, 0.12, 45.27], [-9.48, 1.02, 44.83], [-7.53, 0.87, 44.64], [-11.66, 0.14, 44.66], [-5.91, 1.97, 44.33], [-8.98, 3.13, 44.04], [-9.87, 2.09, 44.03], [-4.84, 1.16, 43.7], [-11.01, 2.09, 43.31], [-7.38, 4.75, 43.24], [-8.47, 3.82, 42.85], [-6.24, 4.75, 42.52], [-5.35, 0.48, 42.51], [-9.54, 4.62, 42.22], [-8.03, 2.79, 41.9], [-11.16, 3.53, 41.92], [-5.85, 3.67, 41.72], [-6.83, 2.77, 41.29], [-9.23, 0.14, 41.18], [-10.2, 1.06, 40.78], [-4.9, 0.85, 40.56], [-8.04, 0.11, 40.53], [-6.53, 1.94, 40.25], [-10.73, 3.16, 39.96], [-9.84, 2.12, 39.96], [-7.61, 1.15, 39.6], [-8.71, 2.08, 39.22], [-5.08, 4.74, 39.15], [-11.24, 3.81, 38.76], [-6.21, 4.78, 38.4], [-7.1, 0.5, 38.4], [-10.17, 4.6, 38.14], [-4.43, 2.76, 37.84], [-8.53, 3.58, 37.96], [-6.59, 3.7, 37.61], [-5.6, 2.79, 37.19], [-10.48, 0.11, 37.08], [-9.48, 0.99, 36.66], [-7.53, 0.87, 36.53], [-11.68, 0.13, 36.49], [-5.93, 1.99, 36.13], [-9.01, 3.19, 36.06], [-9.9, 2.1, 35.93], [-4.89, 1.16, 35.44], [-11.02, 2.14, 35.25], [-7.46, 4.74, 35.17], [-8.28, 3.64, 34.99], [-6.53, 4.97, 34.14], [-5.54, 0.57, 34.26], [-8.35, 2.95, 33.84], [-6.65, 4.32, 32.95], [-7.58, 3.28, 32.72], [-5.55, 0.59, 32.2], [-7.63, 2.4, 31.73]], "largest_force_eV_per_A": 0.139}, "notes_on_the_results": {"warnings": ["The slab of RhF₃ carries a field, by which its levels are put 0.16 eV higher at the interface than in its middle. The values are less sure for that.", "Alone, the slab of RhF₃ has states deep in its gap, as a face that isn't fully reconstructed does. Its bare levels, the dipole and the work may therefore be far from a real surface's, and so may the line-up where the crystals hardly bond.", "LiB₃O₅'s bare levels, and so the dipole, are those of its partly filled plane, and may be far from a real surface's. So may the line-up, where the crystals hardly bond.", "The joined cell has rearranged, moving an atom of O in LiB₃O₅ by 1.2 Å, and another search could end elsewhere."]}, "run_times": ["structure search with the learned potential PET-MAD and D3 (348 atoms): 3,059 s on 16 vCPUs (AMD EPYC).", "r²SCAN+rVV10 potentials and edges of a bulk crystal in our DFT code, 2 runs (8 to 36 atoms): 4 to 8 s each on 16 vCPUs (AMD EPYC).", "HSE06 band edges of a bulk crystal in our DFT code (8 atoms): 6 s on 16 vCPUs (AMD EPYC).", "HSE06 band edges of a bulk crystal in our DFT code (36 atoms): 11 s on 60 vCPUs (AMD EPYC).", "r²SCAN+rVV10 relaxation of a slab in our DFT code, 2 runs (348 atoms): 1,139 to 1,539 s each on 60 vCPUs (AMD EPYC, Intel Xeon).", "r²SCAN+rVV10 single point of a slab in our DFT code, 2 runs (348 atoms): 215 to 243 s each on 60 vCPUs (AMD EPYC).", "r²SCAN+rVV10 relaxation of a slab in our DFT code, 3 runs (168 to 180 atoms): 146 to 265 s each on 16 vCPUs (AMD EPYC).", "r²SCAN+rVV10 single point of a slab in our DFT code, 3 runs (168 to 180 atoms): 79 to 169 s each on 16 vCPUs (Intel Xeon)."]}